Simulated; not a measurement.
{"property": "nucleation of a metal on a surface: a small cluster, flat against heaped", "metal": "Ir", "atoms": 5, "substrate": "bare GaN(10-10)", "series": ["Ir clusters on bare GaN(10-10), by the number of atoms", "Clusters of 5 atoms on bare GaN(10-10), by the metal", "Clusters of 5 Ir atoms, by the substrate"], "slab": "The slab was cut from the bulk crystal, with 4 bilayers and a bare, relaxed back. The lowest 2 are held. Its cell has 96 atoms.", "method": "Plane-wave PAW DFT, with a dipole correction, a 2×2 k-mesh and 0.03 eV of Gaussian smearing, from which the energies are extrapolated to none. r²SCAN+rVV10 (cutoff 570 eV) chose the structures. PBEsol (510 eV) and rev-vdW-DF2 (510 eV) relaxed those again wherever they give a value, with no wider search. All are on r²SCAN+rVV10's lattice. In the DFT code each final energy had a search for lower electronic states with collinear spins, which doesn't try every magnetic order. There is no spin–orbit, zero-point or thermal term, and no vibrations were calculated. The free atom is in each method's lowest state, which needn't be the real atom's.", "search": "The learned potentials PET-MAD-S v1.6.0 and PET-OMat-S v1.0.0 (with D3) and a third one relaxed 530 random, grown and altered starts, and any that split or came within 4.3 Å of its periodic image was dropped. r²SCAN+rVV10 at 450 eV on a 1×1 k-mesh shifted off Γ began to relax 21 of their low structures, and went on with 6, of which 3 had the full settings. A potential also chose some of the relaxations' steps, but every structure here ends on DFT's own forces (at most 0.06 eV/Å, or 0.08 in the other relaxed methods).", "definitions": "A cluster is heaped if an atom sits on top of others, or stands over 1.2 Å above one and clearly further from the slab, so an upright one counts. Any other is called flat, and can be tilted, puckered or even three-dimensional. Either may be a saddle. One under which a bond of the slab has parted counts apart, as reacted. Reactions, alloying and defects weren't searched for. But for their difference, the energies are of the lower of flat and heaped, and a positive binding is a gain.", "known_errors": "This method missed our own marks against measurements. In r²SCAN+rVV10, dimers' binding on metals had a median error of 47% (0.09 eV; always guessing the measured median gives 34%), too strong in 6 of 14, with the right sign in 10 of 11 changes over 0.1 eV. Lone atoms' binding, nearly all on metals, had a median error of 26% (0.53 eV; always guessing the measured median gives 15%), too strong in 21 of 26, with the right sign in 48 of 62 changes over 0.1 eV. Whether the flat cluster of six is the lower gave the observed wetting in 50 of 59 pairs, and wrongly said 'wets' in 9 and 'does not wet' in 0, while guessing that metals alone are wetted gets 50. No nitride, silica or passivated face was among these. A search of twice the effort from another seed, on 25 random pairs of this sort, ended over 0.1 eV lower for 8 of 129 structures and as much higher for 1 (by at most 1.2 eV, or 11% of that one's binding against free atoms). It found 6 forms that the first hadn't, and missed 3. With a denser mesh (and a metal one layer thicker) or a wider sheet, the binding per atom of 12 clusters of four against free atoms moved by at most 0.09 eV (2%). Heaped less flat moved by at most 0.11 eV (10% of its mean size), but for one case whose new search missed the lowest heap, by 2.0 eV.", "doubts": ["Some of these results are doubtful; see the notes after them."], "energies_eV": {"heaped less flat, for the whole cluster (positive if flat is lower)": {"r²SCAN+rVV10": 0.15, "PBEsol": -0.1, "rev-vdW-DF2": 0.12}, "binding per atom, against lone adatoms": {"r²SCAN+rVV10": 1.6, "PBEsol": 1.86, "rev-vdW-DF2": 1.65}, "binding of the last atom, against a lone adatom": {"r²SCAN+rVV10": 2.1, "PBEsol": 2.6, "rev-vdW-DF2": 2.25}, "energy per atom over the bulk metal": {"r²SCAN+rVV10": 2.19, "PBEsol": 2.31, "rev-vdW-DF2": 2.1}, "binding per atom, against free atoms": {"r²SCAN+rVV10": 5.38, "PBEsol": 6.07, "rev-vdW-DF2": 5.61}, "binding against two clusters, of 3 and 2 atoms": {"r²SCAN+rVV10": 1.86, "PBEsol": 2.13, "rev-vdW-DF2": 1.71}}, "agreement_on_the_sign": {"heaped less flat, for the whole cluster (positive if flat is lower)": "the methods disagree", "binding per atom, against lone adatoms": "all 3 methods agree"}, "structures_in_r²SCAN+rVV10": {"surface_cell_ang": [[10.85, 0.0], [-4.94, 9.09]], "flat": {"shape": "planar", "raised_atoms": 0, "distances_between_neighbours_ang": [2.34, 2.34, 2.37, 2.4, 2.54, 2.54], "each_atom's_nearest_in_the_slab_ang": ["N 1.90", "Ga 2.50", "N 1.90", "Ga 2.50", "Ga 2.54, Ga 2.54"], "heights_over_the_clean_slab's_highest_atom_but_H_ang": [1.68, 2.42, 1.68, 2.42, 2.12], "largest_move_of_a_slab_atom_but_H_ang": 0.42, "bader_charge_e": -0.17, "atoms'_Hirshfeld_moments_muB": [0.5, 0.5, 0.5, 0.5, 0.6], "moment_of_the_cell_muB": 3.0, "highest_filled_and_lowest_empty_level_on_the_mesh_from_the_vacuum_eV": [-5.01, -4.54], "binding_within_the_cluster_lifted_off_and_frozen_eV": 17.5, "binding_of_that_frozen_cluster_to_the_slab_eV": 9.42, "distance_to_its_periodic_image_ang": 6.0, "atoms_from_its_middle_ang": ["Ir 1.26 0.17 -0.38", "Ir 0.21 2.13 0.35", "Ir -0.83 -0.96 -0.38", "Ir -1.90 0.99 0.35", "Ir 1.27 -2.33 0.06"], "nearest_slab_atoms_ang": ["N -0.98 -1.50 -2.20", "N 1.79 0.01 -2.20", "Ga 0.17 2.94 -2.01", "Ga -2.56 1.46 -2.01", "Ga 0.06 -3.21 -2.00", "Ga 2.66 -1.80 -2.00", "Ga 0.05 -0.09 -3.12", "N 1.64 -3.02 -3.07", "Ga -2.80 -1.67 -2.94", "Ga 2.93 1.44 -2.94"]}, "heaped": {"shape": "three-dimensional", "raised_atoms": 2, "distances_between_neighbours_ang": [2.36, 2.36, 2.38, 2.44, 2.45, 2.45], "each_atom's_nearest_in_the_slab_ang": ["N 2.08", "N 2.08", "Ga 3.10", "Ga 3.09", "N 2.28, N 2.29, Ga 2.55, Ga 2.56"], "heights_over_the_clean_slab's_highest_atom_but_H_ang": [1.67, 1.67, 3.17, 3.17, 1.64], "largest_move_of_a_slab_atom_but_H_ang": 0.41, "bader_charge_e": -0.1, "atoms'_Hirshfeld_moments_muB": [0.2, 0.2, 1.1, 1.1, 0.4], "moment_of_the_cell_muB": 3.0, "highest_filled_and_lowest_empty_level_on_the_mesh_from_the_vacuum_eV": [-4.63, -4.19], "binding_within_the_cluster_lifted_off_and_frozen_eV": 17.21, "binding_of_that_frozen_cluster_to_the_slab_eV": 9.56, "distance_to_its_periodic_image_ang": 7.1, "atoms_from_its_middle_ang": ["Ir -0.38 -1.79 -0.60", "Ir 1.71 -0.65 -0.60", "Ir 0.86 0.96 0.91", "Ir -1.28 -0.20 0.90", "Ir -0.92 1.68 -0.62"], "nearest_slab_atoms_ang": ["N -0.14 -3.08 -2.20", "N 2.67 -1.56 -2.20", "N -2.50 1.50 -2.25", "N 0.11 2.91 -2.25", "Ga 1.06 1.19 -2.17", "Ga -1.57 -0.24 -2.18", "Ga -1.49 2.76 -3.23", "Ga 0.94 -1.72 -3.18", "N 0.04 -0.06 -3.31", "Ga -1.89 -3.29 -3.08", "Ga 3.79 -0.20 -3.08"]}}, "lone_adatom": {"binding_against_the_free_atom_eV": {"r²SCAN+rVV10": 3.78, "PBEsol": 4.2, "rev-vdW-DF2": 3.96}, "in_r²SCAN+rVV10": {"each_atom's_nearest_in_the_slab_ang": ["N 1.89"], "heights_over_the_clean_slab's_highest_atom_but_H_ang": [1.55], "largest_move_of_a_slab_atom_but_H_ang": 0.4, "bader_charge_e": -0.05, "atoms'_Hirshfeld_moments_muB": [0.9], "moment_of_the_cell_muB": 1.0, "highest_filled_and_lowest_empty_level_on_the_mesh_from_the_vacuum_eV": [-5.25, -3.99]}}, "free_atom's_unpaired_electrons": {"r²SCAN+rVV10": 3.0, "PBEsol": 3.0, "rev-vdW-DF2": 3.0, "HSE06+D3(BJ)": 3.0}, "bulk_metal_cohesive_energy_eV": {"r²SCAN+rVV10": 7.58, "PBEsol": 8.38, "rev-vdW-DF2": 7.71}, "clean_slab_in_r²SCAN+rVV10": {"band_edges_from_the_vacuum_on_a_2x2_mesh_through_Gamma_eV": [-5.87, -3.91]}, "other_runs": "Those of the lone adatom, the clean slab and the other references are in this pair's record of two atoms, and each smaller cluster's in its own.", "notes_on_the_results": {"doubts": ["With 4 and 5 Ir a learned potential gave a lower structure that came too near its periodic image, such as an endless chain, so a larger cell may hold a lower and longer shape."]}, "run_times": ["relaxations with a learned potential, and not DFT, 5 runs (101 atoms): 1 to 20 s each on one shared H100.", "search for a cluster's structures on the learned potential PET-MAD-S v1.6.0 (101 atoms): 748 s on 8 vCPUs (AMD EPYC).", "search for a cluster's structures on the learned potential PET-OMat-S v1.0.0 (101 atoms): 468 s on 8 vCPUs (AMD EPYC).", "r²SCAN+rVV10 points of a first look at a cluster, in the DFT code, 10 runs (101 atoms): 155 to 527 s each on 8 vCPUs (AMD EPYC, Intel Xeon).", "r²SCAN+rVV10 points of a first look at a cluster (first steps chosen on PET-OMat-S v1.0.0, corrected to them), in the DFT code, 5 runs (101 atoms): 152 to 473 s each on 8 vCPUs (AMD EPYC, Intel Xeon).", "r²SCAN+rVV10 points of a first look at a cluster (first steps chosen on PET-MAD-S v1.6.0, corrected to them), in the DFT code, 6 runs (101 atoms): 163 to 545 s each on 8 vCPUs (AMD EPYC, Intel Xeon).", "r²SCAN+rVV10 points that relax a cluster (first steps chosen on PET-MAD-S v1.6.0, corrected to them), in the DFT code, 3 runs (101 atoms): 62 to 443 s each on 8 vCPUs (AMD EPYC, Intel Xeon).", "r²SCAN+rVV10 points that relax a cluster, in the DFT code (101 atoms): 116 s on 8 vCPUs (Intel Xeon).", "r²SCAN+rVV10 points that relax a cluster (first steps chosen on PET-OMat-S v1.0.0, corrected to them), in the DFT code, 2 runs (101 atoms): 263 to 390 s each on 8 vCPUs (AMD EPYC, Intel Xeon).", "r²SCAN+rVV10 points that relax a cluster, with the search for lower states (first steps chosen on PET-MAD-S v1.6.0, corrected to them), in the DFT code, 2 runs (101 atoms): 784 to 2,568 s each on 16 vCPUs (Intel Xeon).", "r²SCAN+rVV10 points that relax a cluster, with the search for lower states, in the DFT code (101 atoms): 2,495 s on 16 vCPUs (Intel Xeon).", "PBEsol points that relax a cluster, with the search for lower states (first steps chosen on PET-MAD-S v1.6.0, corrected to them), in the DFT code, 2 runs (101 atoms): 230 to 287 s each on 16 vCPUs (AMD EPYC, Intel Xeon).", "rev-vdW-DF2 points that relax a cluster, with the search for lower states (first steps chosen on PET-MAD-S v1.6.0, corrected to them), in the DFT code, 2 runs (101 atoms): 267 to 450 s each on 16 vCPUs (AMD EPYC).", "r²SCAN+rVV10 single points of a cluster lifted off its slab, with the search for lower states, in the DFT code, 2 runs (5 atoms): 444 to 602 s each on 8 vCPUs (AMD EPYC, Intel Xeon)."]}